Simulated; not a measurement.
{"formula": "As8Te9", "space_group": "R-3m", "property": "orbital make-up of the electronic states", "method": {"name": "r²SCAN+rVV10, with Löwdin's projections of the states", "program": "our DFT code", "known_error": "In our tests on 61 crystals, our DFT code and VASP agreed within 0.05 eV on a centre and 1 point on a share nine times in ten, but another choice of orbitals often changes a share by 10 to 60% of itself, and typically moves a centre by 0.1 eV, or by 0.3 for an early metal's d and 0.7 for a metal's p."}, "notes": ["Our DFT code projects the states on free atoms' orbitals, made orthogonal by Löwdin's method, and our own script averages over energy, so counts and shares are approximate.", "A shell's centre is the mean energy of the middle 80% of its filled states, over all its element's atoms, and its marks are the means around their 10% and 90% points. Its count includes its share of the bonds, so a formally empty shell has one too.", "Energies are from the Fermi level, and states are counted down to −17 eV. A shell may have gaps between its marks, so its centre is a mean and needn't be a level. Weight in a distant band can pull a mark far out, and the centre too.", "Densities of states are of both spins, and are converged to about 5%, except beside narrow peaks and in dips. Those at the Fermi level are averaged over about 0.1 eV, so beside a steep edge they take in its tail.", "The rest of the states lies in shells that aren't named, such as most elements' outer s, or in no orbital, as between the atoms.", "These states are calculated without spin–orbit coupling, which would split Te 5p."], "caution": "The crystal's structure or ground state is in some doubt; see the notes after the results.", "structure": {"cell": {"a": 4.025, "c": 98.852}, "sites": [["As", "6c", 0, 0, 0.1202], ["As", "6c", 0, 0, 0.1729], ["As", "6c", 0, 0, 0.3521], ["As", "6c", 0, 0, 0.4159], ["Te", "3a", 0, 0, 0], ["Te", "6c", 0, 0, 0.0664], ["Te", "6c", 0, 0, 0.232], ["Te", "6c", 0, 0, 0.2984], ["Te", "6c", 0, 0, 0.4697]], "relaxed_in": "r²SCAN+rVV10", "starting_structure": "a guess, made by putting other elements into another crystal's structure, and relaxing or resizing it with learned potentials"}, "values": {"filled_shells": {"As 4s": {"electrons_per_atom": 1.9, "centre_eV": -11.13, "lower_mark_eV": -14.0, "upper_mark_eV": -3.9}, "As 4p": {"electrons_per_atom": 3.1, "centre_eV": -4.38, "lower_mark_eV": -9.6, "upper_mark_eV": -2.0}, "Te 5s": {"electrons_per_atom": 1.9, "centre_eV": -11.57, "lower_mark_eV": -13.8, "upper_mark_eV": -7.1}, "Te 5p": {"electrons_per_atom": 4.1, "centre_eV": -3.22, "lower_mark_eV": -7.2, "upper_mark_eV": -1.0}}, "states_at_the_fermi_level_per_eV_per_atom": 0.031, "mean_states_per_eV_per_atom_in_ranges_from_the_fermi_level": {"−1.5 to 0 eV": 0.43, "−0.3 to 0 eV": 0.033, "0 to 0.3 eV": 0.096, "0 to 1.5 eV": 0.58}, "shares_at_the_fermi_level_percent": {"As 4p": 54, "Te 5p": 33, "As 4s": 5, "Te 5s": 5, "the rest": 3}, "states_at_the_fermi_level_per_eV_per_atom_of_its_element": {"As 4s": 0.003, "As 4p": 0.036, "Te 5s": 0.003, "Te 5p": 0.02}}, "ground_state": {"method": "r²SCAN+rVV10", "program": "our DFT code", "energy_above_hull_meV_per_atom": 31, "magnetic_order": "none"}, "notes_on_the_results": {"notes": ["Within 1.5 eV of the Fermi level the density of states, per eV and atom and averaged over about 0.1 eV, is highest (0.86) at −1.25 eV. Within 1.5 eV of the Fermi level it is lowest (0.027) at −0.10 eV.", "The remaining notes are on the crystal's structure and ground state.", "Learned potentials relaxed some other structures of this formula and put them higher, and DFT didn't calculate them, so one may still be lower."]}, "run_times": {"this_property": ["Our DFT code, r²SCAN+rVV10 single point with density of states (17 atoms, 10×10×10 k-mesh, 19×19×19 k-mesh for the density of states): 4.0 min on 16 vCPUs (AMD EPYC)."]}}